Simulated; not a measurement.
{"property": "local vibrational modes of a defect", "host": "bixbyite Y₂O₃", "formula": "Y2O3", "defect": "Al on a site of Y paired with an interstitial H", "symbol": "Al_Y–H_i", "charge": "+1", "space_group_of_the_host": "Ia-3", "series": ["Local modes of an interstitial H paired with another defect, in bixbyite Y₂O₃", "Local modes of Al_Y–H_i in bixbyite Y₂O₃, by charge", "Local modes of Al_Y–H_i(+1) across hosts"], "method": "Every value is calculated by DFT, and not measured, in the plane-wave PAW program VASP 6.6.1, and is in the meta-GGA r²SCAN unless it's under another method's name. The cell has 80 sites, on the lattice of r²SCAN in our DFT code, with one mean-value k-point, a cutoff of 500 eV and the PAW files Al, H_GW, O_GW_new and Y_sv. Its charge has a uniform background, and its forces no correction for that. Each run began with a rough one in PBEsol, from neutral atoms, whose mismatch in charge can set off a BRMIX warning there. The form and spin that it starts from were the lowest at this charge in HSE06, in a search of many sites, shapes and spins in our DFT code, on an earlier build, in which this charge is stable for some Fermi levels. That leaves out states whose carrier spreads into the host's bands. Such a search misses a lower form in about 4% of cases. r²SCAN relaxed that start, and moved each light atom (H#2 and Al#1) by ±0.02 Å along three axes. The other force constants began as the perfect supercell's in r²SCAN, with guessed springs for new bonds. Those that a local mode needs were then calculated, by further moves along it, until at least 95% of it lay along calculated moves. That analysis is by our own code. To compare methods, the screened hybrid HSE06 and the GGAs PBEsol and RPBE were each set to relax the defect in that cell, and to move it there along the highest of those modes, up to three (only the highest of a degenerate set), allowing for a small change in their shape. As a check, r²SCAN did the same in a larger cell, of 160 sites. All keep that one lattice. Each method's own would change its values. A stretch's anharmonic levels solve Schrödinger's equation on r²SCAN's curve along that mode alone. That leaves out its coupling to bends, rotation and the neighbours' own motion, which matters most for H between two atoms or in a strong hydrogen bond. There is no dispersion term, spin–orbit coupling, temperature or zero-point expansion of the lattice.", "lab_check": "For modes of H, r²SCAN passed a check against 43 measured lines, mostly stretches, in Si, Ge, III–V and II–VI compounds and oxides. Taking the anharmonic fundamental where one is given, it was 3.3% off on average and 12% at worst, and its changes between defects in one host were 15% off, with the right sign in all 61 that were over 3%. Ten of those stretches have only a harmonic value, which was 5% too high on average. With the same anharmonic shifts, HSE06 was about 4% off (mostly too high), PBEsol 6% (mostly too low) and RPBE 3%. For modes of heavier atoms, r²SCAN passed a check against 45 measured lines in semiconductors, with none in an oxide. It found no mode for one. Its harmonic values of the rest were 2.0% off on average and 9% at worst, and its changes between defects in one host were 8% off, with the right sign in 269 of the 270 that were over 3%. HSE06 was about 2% off, and PBEsol and RPBE 3 to 4% too low. Over both H and heavier atoms, 45 isotope shifts were 4.6% off. Most of the measured lines were read in abstracts, reviews and tables, and no mode in a gap of the host's bands was among them.", "known_error": "In 95 defects in oxides, nitrides and other crystals with wide gaps, a cell of about twice this size changed local modes by 0.5% on average and 2.6% at most, but for one that relaxed otherwise. A 2×2×2 k-mesh changed those of about 120 defects by 0.2% on average and 3% at most. Harder PAW files at 950 eV changed 115 defects' modes by 0.5% on average and 7% at most. Moving every atom changed three defects' by at most 0.2%. A mode near a band's edge can count as local in one cell and not in another, and one can be missed if it's weakly localised, above all in a gap, or if it lies mostly on a displaced neighbour. Under 1,000 cm⁻¹ HSE06's values, which come from its forces, are now and then rough. ", "definitions": "A local mode here lies outside the perfect crystal's phonon bands (over 1% above their top, or in a gap and 2.5% clear of them), and has at least 30% of its kinetic energy on the light atoms and their neighbours. The defect's other atoms may have modes of their own, which are given apart, and only where they were calculated and lie over 2% above the bands. The point group is that of the atoms within about 3 Å of the defect, to 0.05 Å. Modes that it makes degenerate are given as one, at their mean, since the cell's shape and its k-points can split them, and can lower the point group too. Wavenumbers are harmonic unless they're called anharmonic, and are for each element's commonest isotope. Whether a mode shows in infrared absorption or Raman scattering isn't calculated. A light atom's force constants and own wavenumbers are with every other atom held, along its three principal axes, and aren't lines of a spectrum. Its quartiles are those of the wavenumbers among which its kinetic energy along that axis is shared once all atoms move. Inside the host's bands these are rough, since they rest mostly on the perfect crystal's force constants, and are no sharp lines. A small v is a vacancy.", "notes": ["In the search r²SCAN preferred a somewhat different structure, so in r²SCAN this one may be metastable."], "structure_in_r²SCAN": {"shape": "One Al lies 0.58 Å from a 6-fold site of Y, with 4 O at 1.82 to 1.85 Å and 1 H at 2.23 Å. One H lies between the sites, with 1 O at 0.99 Å. Those two atoms are 2.23 Å apart.", "point_group": "C1", "atoms_Å": {"Al#1": "0.000 0.000 0.000", "H#2": "1.991 -0.708 0.706", "O#3": "1.914 -1.367 1.434", "O#4": "1.652 0.508 -0.603", "O#5": "-1.027 1.148 -0.974", "O#6": "-0.437 0.793 1.610", "O#7": "-0.468 -1.505 -0.971", "Y#8": "3.292 -3.108 0.692", "Y#9": "3.299 -0.385 3.085", "O#10": "-1.171 -2.066 1.806"}, "largest_force_left_eV/Å": 0.008}, "electrons_in_r²SCAN": {"net_spin_μB": 0, "least_gap_within_one_spin_at_the_k_point_eV": 4.71, "energies_of_other_net_spins_above_it_unrelaxed_eV": {"2 μB": 4.83}}, "top_of_the_host's_phonon_bands_in_r²SCAN": "619 cm⁻¹, from the force constants of a perfect cell of 160 sites. Those lack the long-range field of the longest longitudinal optical waves, which may lie higher, or in a gap. Without that field a gap among the optical bands can also close, and a mode in it then isn't listed.", "local_modes": [{"r²SCAN_wavenumber_cm⁻¹": 3291, "degeneracy": 1, "lies": "432% above the host's phonon bands", "motion": "It mainly stretches O#3–H#2.", "shares_of_its_kinetic_energy": {"H#2": 0.94, "O#3": 0.06}, "moves_for_a_longest_of_1": {"H#2": "0.08 0.67 -0.74", "O#3": "-0.01 -0.04 0.05"}, "changes_of_bonds_with_those_moves": {"H#2–O#3": 1.07, "H#2–Y#8": 0.55, "H#2–Y#9": 0.53, "Al#1–H#2": -0.38}, "direction_of_H#2's_move": "5° from a ⟨110⟩ direction", "isotopes_in_r²SCAN": [{"change": "D in place of H at H#2", "wavenumber_cm⁻¹": 2401, "shift_cm⁻¹": -889.9, "ratio_of_H's_to_D's": 1.371}, {"change": "¹⁸O in place of ¹⁶O at O#3", "wavenumber_cm⁻¹": 3279, "shift_cm⁻¹": -11.6}], "anharmonic_in_r²SCAN": {"fundamental_cm⁻¹": "not given, as the stretch pulls on the neighbours too hard for one coordinate to describe it, which makes its harmonic value rough too", "change_in_O#3–H#2_in_Å_and_energy_in_eV": ["-0.265 2.930", "-0.132 0.480", "0.000 0.000", "0.132 0.231", "0.265 0.645", "0.397 1.007", "0.529 1.228", "0.661 1.301"]}, "by_method_cm⁻¹": {"r²SCAN": 3291, "HSE06": 3408, "PBEsol": 3049, "RPBE": 3149, "r²SCAN in the larger cell": 3300}, "methods'_range_as_%_of_their_mean": 11.1}, {"r²SCAN_wavenumber_cm⁻¹": 1014, "degeneracy": 1, "lies": "64% above the host's phonon bands", "motion": "H#2 moves across its bond to O#3: a bend, or wag.", "shares_of_its_kinetic_energy": {"H#2": 0.95, "Al#1": 0.02}, "moves_for_a_longest_of_1": {"H#2": "0.99 -0.10 0.03"}, "changes_of_bonds_with_those_moves": {"H#2–Y#8": -0.56, "H#2–Y#9": -0.49, "Al#1–H#2": 0.96}, "direction_of_H#2's_move": "6° from a ⟨100⟩ direction", "isotopes_in_r²SCAN": [{"change": "D in place of H at H#2", "wavenumber_cm⁻¹": 741, "shift_cm⁻¹": -273.2, "ratio_of_H's_to_D's": 1.369}], "by_method_cm⁻¹": {"r²SCAN": 1014, "HSE06": 1029, "PBEsol": 1032, "RPBE": 1029, "r²SCAN in the larger cell": 1010}, "methods'_range_as_%_of_their_mean": 1.7}, {"r²SCAN_wavenumber_cm⁻¹": 809, "degeneracy": 1, "lies": "31% above the host's phonon bands", "motion": "H#2 moves across its bond to O#3: a bend, or wag.", "shares_of_its_kinetic_energy": {"H#2": 0.93, "O#3": 0.03}, "moves_for_a_longest_of_1": {"H#2": "-0.05 -0.74 -0.67"}, "changes_of_bonds_with_those_moves": {"H#2–Y#8": -0.63, "H#2–Y#9": 0.7}, "direction_of_H#2's_move": "4° from a ⟨110⟩ direction", "isotopes_in_r²SCAN": [{"change": "D in place of H at H#2", "no_value": "It then mixes with other modes, or no longer counts as local."}], "by_method_cm⁻¹": {"r²SCAN": 809, "HSE06": 850, "PBEsol": 837, "RPBE": 818, "r²SCAN in the larger cell": 823}, "methods'_range_as_%_of_their_mean": 4.9}, {"r²SCAN_wavenumber_cm⁻¹": 644, "degeneracy": 1, "lies": "4% above the host's phonon bands, but so near them that the longest longitudinal optical waves, which the cell lacks, may reach it", "shares_of_its_kinetic_energy": {"O#10": 0.17, "Al#1": 0.15, "O#4": 0.14, "O#5": 0.07, "O#7": 0.06, "O#6": 0.02}, "moves_for_a_longest_of_1": {"Al#1": "-0.30 0.12 0.65", "H#2": "0.34 -0.54 -0.44", "O#3": "0.08 -0.06 0.03", "O#4": "0.78 0.26 -0.38", "O#5": "-0.12 0.20 -0.58", "O#6": "0.16 -0.08 -0.34", "O#7": "-0.15 -0.54 -0.28", "O#10": "-0.29 -0.51 -0.81"}, "changes_of_bonds_with_those_moves": {"H#2–Y#8": -0.66, "H#2–Y#9": 0.28, "Al#1–O#5": 0.61, "Al#1–O#4": 1.35, "Al#1–O#6": -1.06, "Al#1–O#7": 0.99, "Al#1–H#2": 0.44}}, {"r²SCAN_wavenumber_cm⁻¹": 641, "degeneracy": 1, "lies": "4% above the host's phonon bands, but so near them that the longest longitudinal optical waves, which the cell lacks, may reach it", "motion": "It mainly stretches O#4–Al#1.", "shares_of_its_kinetic_energy": {"O#4": 0.22, "Al#1": 0.2, "O#10": 0.12, "O#7": 0.03, "O#5": 0.03}, "moves_for_a_longest_of_1": {"Al#1": "-0.72 -0.15 -0.06", "H#2": "-0.06 0.21 0.21", "O#3": "0.04 -0.02 0.05", "O#4": "0.92 0.27 -0.27", "O#5": "0.32 -0.11 0.13", "O#6": "0.14 0.00 0.07", "O#7": "0.25 0.27 0.06", "O#10": "0.33 0.20 0.61"}, "changes_of_bonds_with_those_moves": {"H#2–Y#8": 0.24, "H#2–Y#9": -0.16, "Al#1–O#5": -0.65, "Al#1–O#4": 1.67, "Al#1–O#7": -0.65, "Al#1–H#2": 0.55}}, {"r²SCAN_wavenumber_cm⁻¹": 632, "degeneracy": 1, "lies": "2% above the host's phonon bands, but so near them that the longest longitudinal optical waves, which the cell lacks, may reach it", "motion": "It mainly stretches O#5–Al#1.", "shares_of_its_kinetic_energy": {"O#5": 0.41, "Al#1": 0.14, "O#6": 0.11, "O#10": 0.05, "O#4": 0.05}, "moves_for_a_longest_of_1": {"Al#1": "0.18 -0.41 0.08", "H#2": "0.52 0.15 0.32", "O#3": "0.03 -0.06 0.08", "O#4": "0.27 0.16 -0.15", "O#5": "-0.50 0.65 -0.58", "O#6": "-0.14 0.21 0.45", "O#7": "-0.05 -0.03 -0.09", "O#10": "0.02 0.15 0.32"}, "changes_of_bonds_with_those_moves": {"H#2–Y#8": -0.14, "H#2–Y#9": -0.57, "Al#1–O#5": 1.39, "Al#1–O#4": 0.32, "Al#1–O#6": 0.66, "Al#1–O#7": -0.16, "Al#1–H#2": 0.21}, "isotopes_in_r²SCAN": [{"change": "¹⁸O in place of ¹⁶O at O#5", "no_value": "It then mixes with other modes, or no longer counts as local."}]}], "light_atoms_in_r²SCAN": [{"atom": "H#2", "neighbours_Å": {"O#3": 0.985, "Y#8": 2.729, "Y#9": 2.734}, "nearest_N_O_or_F_that_it_faces": "O#4, at 1.82 Å from it and 2.78 Å from O#3, with an angle of 165° at the H", "principal_axes": [{"axis": "-0.08 -0.67 0.74", "force_constant_eV/Å²": 37.6, "own_wavenumber_cm⁻¹": 3186, "quartiles_cm⁻¹": [3290, 3290, 3290]}, {"axis": "-1.00 0.09 -0.02", "force_constant_eV/Å²": 3.66, "own_wavenumber_cm⁻¹": 994, "quartiles_cm⁻¹": [1010, 1010, 1010]}, {"axis": "0.05 0.74 0.67", "force_constant_eV/Å²": 2.3, "own_wavenumber_cm⁻¹": 788, "quartiles_cm⁻¹": [810, 810, 810]}], "harmonic_zero_point_energy_saved_by_D_meV": 88}, {"atom": "Al#1", "neighbours_Å": {"O#5": 1.823, "O#4": 1.831, "O#6": 1.847, "O#7": 1.851, "H#2": 2.228}, "principal_axes": [{"axis": "0.73 -0.47 -0.49", "force_constant_eV/Å²": 21.8, "own_wavenumber_cm⁻¹": 468, "quartiles_cm⁻¹": [260, 450, 600]}, {"axis": "0.66 0.33 0.67", "force_constant_eV/Å²": 21.1, "own_wavenumber_cm⁻¹": 461, "quartiles_cm⁻¹": [250, 450, 580]}, {"axis": "-0.16 -0.82 0.55", "force_constant_eV/Å²": 17.2, "own_wavenumber_cm⁻¹": 416, "quartiles_cm⁻¹": [220, 360, 540]}]}], "bonds_by_method_Å": {"H#2–O#3": {"r²SCAN": 0.985, "HSE06": 0.98, "PBEsol": 1.006, "RPBE": 0.995, "r²SCAN in the larger cell": 0.985}, "H#2···O#4": {"r²SCAN": 1.818, "HSE06": 1.842, "PBEsol": 1.774, "RPBE": 1.768, "r²SCAN in the larger cell": 1.817}, "mean from Al#1 to O#5, O#4, O#6 and O#7": {"r²SCAN": 1.838, "HSE06": 1.836, "PBEsol": 1.855, "RPBE": 1.858, "r²SCAN in the larger cell": 1.836}}, "host_crystal": {"primitive_cell_Å": ["5.3045 5.3045 5.3045", "5.3045 -5.3045 -5.3045", "-5.3045 5.3045 -5.3045"], "supercell_matrices": {"80 sites": [[1, 0, 1], [0, 1, 1], [-1, -1, 0]]}}, "run_times": ["r²SCAN relaxation, force constants and local modes, in VASP, in the small cell (81 atoms): 7,640 s on 16 vCPUs (AMD EPYC).", "HSE06 relaxation and displacements, in VASP, in the small cell (81 atoms): 2,969 s on 32 vCPUs (Intel Xeon).", "PBEsol relaxation and displacements, in VASP, in the small cell (81 atoms): 446 s on 16 vCPUs (Intel Xeon).", "RPBE relaxation and displacements, in VASP, in the small cell (81 atoms): 529 s on 16 vCPUs (AMD EPYC).", "r²SCAN relaxation and displacements, in VASP, in the main cell (161 atoms): 4,283 s on 32 vCPUs (AMD EPYC).", "r²SCAN single point at another spin, in VASP, in the small cell (81 atoms): 259 s on 16 vCPUs (Intel Xeon)."]}